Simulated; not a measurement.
{"series": "Adsorption of pyridine on GaN(0001)", "what_changes": "how the surface is ended", "about": "These values are gathered from the members' own records, and the series may have further members that aren't given here. A pair of members is compared in the methods that have both. The methods disagree on it if two put it in opposite orders, each by more than any stated margin, and it's otherwise too close to tell if one is within that margin. Signs are counted likewise. A percentage is null where the mean size is within the margin. Agreement between methods doesn't show that they're right.", "quantities": [{"quantity": "adsorption energy, in eV", "methods_and_checks": ["Plane-wave PAW DFT, with one adsorbate in a periodic slab's cell. A learned potential proposed the poses, r²SCAN+rVV10 relaxed the best, and the other functionals took its lowest structure, which they relaxed again on metals and left as it was elsewhere, so another form may be lower in them. Each value is for the lowest structure found in which the adsorbate stays whole, counted from the clean slab and the free adsorbate, and is negative for binding. A member that reacted in every start, or in effect in its lowest structure, is missing. Reactions weren't searched for and no barrier was calculated, so a member with no remark on a lower product may be only metastable too. Members can also differ in their cell, as each one's coverage shows, and unlike surfaces in their slab's thickness and in how fully they're ended."], "members": [{"member": "GaN(0001), with three Cl for every four top Ga atoms", "note": "1.0 per nm²; no bond to the surface; its class is unchecked against measurements", "r²SCAN+rVV10": -0.39, "rev-vdW-DF2": -0.35, "RPBE-D3": -0.38, "HSE06-D3": -0.46, "ωB97M-V": -0.46}, {"member": "GaN(0001), with three F for every four top Ga atoms", "note": "1.0 per nm²; N bonded to the surface's Ga at 2.00 Å, with 3 Ga–F bonds of the slab opened; its class is unchecked against measurements", "r²SCAN+rVV10": -2.14, "rev-vdW-DF2": -1.88, "RPBE-D3": -1.87, "HSE06-D3": -2.19, "ωB97M-V": -2.11}, {"member": "GaN(0001), with H on three in four of the top Ga atoms", "note": "1.0 per nm²; N bonded to the surface's Ga at 2.06 Å; the search also met a lower product of a reaction, at -1.76 eV in r²SCAN+rVV10; its class is unchecked against measurements", "r²SCAN+rVV10": -1.71, "rev-vdW-DF2": -1.49, "RPBE-D3": -1.39, "HSE06-D3": -1.76, "ωB97M-V": -1.75}, {"member": "GaN(0001), with NH₂ on three in four of the top Ga atoms and NH₃ on the rest", "note": "1.0 per nm²; no bond to the surface; its class is unchecked against measurements", "r²SCAN+rVV10": -0.53, "rev-vdW-DF2": -0.43, "RPBE-D3": -0.47, "HSE06-D3": -0.52, "ωB97M-V": -0.57}, {"member": "GaN(0001), with OH on three in four of the top Ga atoms and H₂O on the rest", "note": "1.0 per nm²; N bonded to the surface's H at 1.15 Å, hydrogen-bonded; counted from a metastable form of the clean slab; its class is unchecked against measurements", "r²SCAN+rVV10": -0.76, "rev-vdW-DF2": -0.7, "RPBE-D3": -0.65, "HSE06-D3": -0.75, "ωB97M-V": -0.67}], "agreement": {"margin": 0.05, "all methods": {"on_each_member's_sign": {"agree": 5, "disagree": 0}, "on_each_pair's_order": {"agree": 10, "disagree": 0}}, "rev-vdW-DF2 against r²SCAN+rVV10": {"on_each_member's_sign": {"agree": 5, "disagree": 0}, "on_each_pair's_order": {"agree": 10, "disagree": 0}, "mean_difference": 0.136, "mean_absolute_difference_as_percent_of_the_mean_size": 12.3, "mean_absolute_difference_in_changes_between_members_as_percent_of_their_mean_size": 12.8}, "RPBE-D3 against r²SCAN+rVV10": {"on_each_member's_sign": {"agree": 5, "disagree": 0}, "on_each_pair's_order": {"agree": 10, "disagree": 0}, "mean_difference": 0.154, "mean_absolute_difference_as_percent_of_the_mean_size": 13.9, "mean_absolute_difference_in_changes_between_members_as_percent_of_their_mean_size": 17.7}, "HSE06-D3 against r²SCAN+rVV10": {"on_each_member's_sign": {"agree": 5, "disagree": 0}, "on_each_pair's_order": {"agree": 10, "disagree": 0}, "mean_difference": -0.03, "mean_absolute_difference_as_percent_of_the_mean_size": 3.4, "mean_absolute_difference_in_changes_between_members_as_percent_of_their_mean_size": 4.7}, "ωB97M-V against r²SCAN+rVV10": {"on_each_member's_sign": {"agree": 5, "disagree": 0}, "on_each_pair's_order": {"agree": 10, "disagree": 0}, "mean_difference": -0.006, "mean_absolute_difference_as_percent_of_the_mean_size": 4.9, "mean_absolute_difference_in_changes_between_members_as_percent_of_their_mean_size": 8.3}}}]}